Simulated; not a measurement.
{"material": "Amm2 BaTiO₃(010) on F-43m GaN(110)", "family": "junctions of semiconductors and insulators", "design": {"substrate": "GaN F-43m", "film": "BaTiO3 Amm2", "fit": 1}, "method": "One abrupt interface between two stoichiometric slabs in vacuum, at 0 K, with the film strained to the substrate. Indices are on the axes of each space group's standard setting. Each crystal was relaxed beforehand in r²SCAN+rVV10 in VASP. The learned potential PET-MAD ranked its faces and endings, and with D3 chose the arrangement, and but for magnetic metals and some other magnets set the film's thinning and inner displacements and each slab's far face, which DFT holds as they are. r²SCAN+rVV10 in our DFT code (PAW, 480 eV, dipole correction) relaxed up to 6 Å on each side of the interface, and the same atoms of each slab alone, for up to three pairs of endings. The values are those of the pair with the highest work of separation less the cost of its two cuts, which is the potential's less what the bare slabs gain in DFT. Band edges are those of the unstrained bulk crystals in HSE06, plus any spin–orbit shift from r²SCAN in VASP, lined up by the atoms' potentials in each slab's middle, and followed to the interface along any field there.", "check_against_measurements": {"summary": "The valence offsets were compared with published measurements on 103 pairs, whatever face was measured, and the conduction offsets on 40, many of them derived from measured gaps. They were 0.91 and 0.93 eV off (root mean square). Half of the valence offsets were within 0.38 eV, but 19 missed by over 1 eV, and the worst by 3.9 eV. Sorted afterwards, those with a face that is said to be made neutral by a partly filled plane, or with a warning of a field, did no better than predicting no change, and those with a gap of over 6 eV were about 1.2 eV off. The work and the dipole are unchecked. About a fifth of the library was added after this comparison: most of its magnets, ordered alloys and semimetals, every crystal of over 24 atoms, and those with Pr, Nd or a noble gas.", "properties": {"valence offset": {"bar": "missed, with a mean error in a change of 0.92 eV, against a bar of 0.35 and 1.76 for predicting no change", "least_change_taken_as_resolved": "0.95 eV"}, "conduction offset": {"bar": "missed, with a mean error in a change of 0.70 eV, against a bar of 0.35 and 1.42 for predicting no change", "least_change_taken_as_resolved": "0.95 eV"}}}, "known_limit": "Our DFT code often warns that a k-mesh, which is shifted off Γ, lacks the crystal's symmetry. For 107 bulk crystals with that warning, the HSE06 gaps were within 0.1 eV of VASP's. Its effect on the slabs is untested.", "warnings": ["Nothing tests how far the two crystals would react in time, or whether this interface could be grown. Other faces, endings or oxygen contents can give very different values."], "caution": "Some of these results are doubtful; see the notes after them.", "substrate": {"formula": "GaN", "space_group": "F-43m", "lattice_lengths_A": [4.497, 4.497, 4.497], "face": "(110)", "cells_in_the_ending": 1, "outer_planes_before_relaxing": "GaN, GaN at 1.6 Å", "on_the_relaxed_bare_face": "each element's outermost atom lies at a depth of 0.0 Å for N and 0.2 Å for Ga", "hse06_gap_eV": 3.0, "r2scan_rvv10_gap_without_spin_orbit_coupling_eV": 2.14, "spin_orbit_coupling_included": true, "bare_ionisation_energy_eV": 6.66, "bare_electron_affinity_eV": 3.66}, "film": {"formula": "BaTiO3", "space_group": "Amm2", "lattice_lengths_A": [3.972, 5.668, 5.683], "face": "(010)", "cells_in_the_ending": 1, "outer_planes_before_relaxing": "O, BaTiO at 1.4 Å, O₂ at 2.8 Å (the cut goes through a plane of O₂, and leaves it partly filled, with O)", "on_the_relaxed_bare_face": "each element's outermost atom lies at a depth of 0.0 Å for O, 1.1 Å for Ba and 1.3 Å for Ti", "note": "The lattice lengths are the unstrained crystal's, and the bare levels the strained film's.", "hse06_gap_eV": 3.52, "r2scan_rvv10_gap_without_spin_orbit_coupling_eV": 2.44, "spin_orbit_coupling_included": true, "bare_ionisation_energy_eV": 7.16, "bare_electron_affinity_eV": 3.65}, "fit": "2 cells of BaTiO₃(010) on 3 of GaN(110), with [001] along [1-1-2], in 42.9 Å² and 142 atoms; the film is strained by −1.9% and −3.1% in the plane and +1.4% along its normal", "values": {"valence_offset_eV": -1.87, "conduction_offset_eV": -1.36, "work_of_separation_J_per_m2": 1.28, "shortest_distance_across_A": 1.92, "interface_dipole_eV": -1.37, "alignment": "staggered (type II), with the lower conduction edge in BaTiO₃ and the higher valence edge in GaN"}, "standard_errors": {}, "definitions": {"valence_offset_eV": "The film's valence edge less the substrate's.", "conduction_offset_eV": "The film's conduction edge less the substrate's.", "work_of_separation_J_per_m2": "The energy to part the interface into two relaxed slabs, with the film still strained.", "shortest_distance_across_A": "The shortest distance between an atom of the substrate and one of the film.", "interface_dipole_eV": "How far joining raises the film's levels against the substrate's, from where a common vacuum level puts them."}, "search": ["the learned potential PET-MAD, with D3's dispersion, relaxed 32 placings, and has a work of separation of 1.31 J/m² for this one", "GaN ends, before relaxing and in one cell of its face, in GaN, GaN at 1.6 Å", "BaTiO₃ ends, before relaxing and in one cell of its face, in O, BaTiO at 1.4 Å, O₂ at 2.8 Å (the cut goes through a plane of O₂, and leaves it partly filled, with O)"], "other_endings": [], "bonding": "shortest distance across 1.92 Å (O–Ga, the film's atom first); contacts within 1.17 times their covalent radii and 0.7 Å of both atoms' shortest: O–Ga 4.7 per nm² at 1.92–1.93 Å, Ba–N 4.7 per nm² at 2.76–2.95 Å, Ba–Ga 2.3 per nm² at 3.25 Å", "structure": {"cell_A": [[3.18, 4.497, 0.0], [-6.359, 4.497, 0.0], [0.0, 0.0, 51.84]], "symbols": "Ga N Ga N Ga N Ga N Ga N Ga N Ga N Ga N Ga N Ga N Ga N Ga N Ga N Ga N Ga N Ga N Ga N Ga N Ga N Ga N Ga N Ga N Ga N Ga N Ga N Ga N Ga N Ga N Ga N Ga N Ga N Ga N Ga N Ga N Ga N Ga N O Ba Ti O O O Ba Ti O O O Ba Ti O O O Ba Ti O O O Ba Ti O O O Ba Ti O O O Ba Ti O O O Ba Ti O O O Ba Ti O O O Ba Ti O O O Ba Ti O O O Ba Ti O O O Ba Ti O O O Ba Ti O O", "substrate_atoms": 72, "positions_from_the_learned_potential_A": [[-1.59, 6.96, 6.78], [-3.18, 3.36, 6.55], [-3.18, 4.51, 8.11], [-1.59, 5.61, 8.15], [-1.59, 6.75, 9.76], [-3.18, 7.88, 9.74], [-3.18, 4.5, 11.33], [-1.59, 5.62, 11.33], [-1.59, 6.74, 12.92], [-3.18, 7.87, 12.92], [-0.0, 4.5, 14.51], [-1.59, 5.62, 14.51], [-1.59, 6.74, 16.1], [-3.18, 3.37, 16.1], [-3.18, 4.5, 17.69], [-1.59, 5.62, 17.69], [-1.6, 6.74, 19.27], [-3.18, 7.87, 19.27], [-3.19, 4.48, 20.79], [-1.6, 5.61, 20.83], [-1.63, 6.73, 22.45], [-3.21, 7.86, 22.43], [-3.23, 4.67, 23.64], [-1.65, 5.54, 23.95], [1.59, 2.47, 6.78], [-3.18, 7.86, 6.55], [0.0, 0.02, 8.11], [-4.77, 5.61, 8.15], [1.59, 2.26, 9.76], [0.0, 3.38, 9.74], [0.0, 0.0, 11.33], [-4.77, 5.62, 11.33], [1.59, 2.25, 12.92], [0.0, 3.37, 12.92], [-3.18, 4.5, 14.51], [-4.77, 5.62, 14.51], [1.59, 2.25, 16.1], [-3.18, 7.87, 16.1], [0.0, 0.0, 17.69], [-4.77, 5.62, 17.69], [1.59, 2.25, 19.29], [0.0, 3.38, 19.28], [3.17, 4.5, 20.86], [-4.77, 5.62, 20.87], [1.57, 2.26, 22.49], [0.02, 3.41, 22.49], [3.16, 4.5, 24.0], [-4.79, 5.57, 24.05], [-1.59, 2.47, 6.78], [0.0, 3.36, 6.55], [0.0, 4.51, 8.11], [1.59, 5.61, 8.15], [-1.59, 2.26, 9.76], [-3.18, 3.38, 9.74], [-0.0, 4.5, 11.33], [-1.59, 1.12, 11.33], [-1.59, 2.25, 12.92], [-3.18, 3.37, 12.92], [3.18, 4.5, 14.51], [1.59, 5.62, 14.51], [-1.59, 2.25, 16.1], [-0.0, 3.37, 16.1], [-0.0, 4.5, 17.69], [-1.59, 1.12, 17.69], [-1.58, 2.24, 19.29], [-3.18, 3.35, 19.24], [0.01, 4.51, 20.88], [-1.58, 1.15, 20.89], [-1.54, 2.27, 22.53], [-3.2, 3.3, 22.37], [0.03, 4.72, 23.96], [-1.52, 1.2, 24.12], [-3.07, 6.91, 45.29], [-2.28, 4.67, 44.24], [-2.39, 7.89, 44.0], [-0.6, 7.04, 44.12], [-3.05, 6.94, 42.6], [-4.6, 4.74, 42.68], [-0.69, 6.92, 41.19], [-3.9, 5.78, 41.23], [-2.27, 4.66, 41.22], [-4.66, 4.65, 39.76], [-3.07, 6.9, 39.82], [-2.25, 4.72, 38.35], [-2.24, 8.16, 38.35], [-0.68, 6.91, 38.35], [-3.07, 6.9, 36.88], [-4.66, 4.65, 36.94], [-0.66, 6.97, 35.48], [-3.83, 5.91, 35.48], [-2.27, 4.66, 35.48], [-4.66, 4.65, 34.01], [-3.07, 6.9, 34.07], [-2.25, 4.72, 32.6], [-2.24, 8.16, 32.61], [-0.68, 6.91, 32.6], [-3.06, 6.94, 31.12], [-4.66, 4.69, 31.16], [-0.64, 6.94, 29.79], [-3.83, 5.81, 29.79], [-2.29, 4.72, 29.74], [-4.61, 4.72, 28.25], [-3.05, 6.89, 28.23], [-2.24, 4.71, 26.79], [-2.22, 7.97, 27.05], [-0.58, 7.01, 26.79], [-2.91, 7.76, 25.42], [0.11, 4.66, 45.29], [0.9, 2.42, 44.24], [0.79, 5.64, 44.0], [2.58, 4.79, 44.12], [0.13, 4.69, 42.6], [-1.42, 2.5, 42.68], [2.49, 4.67, 41.19], [-0.72, 3.54, 41.23], [0.91, 2.41, 41.22], [-1.48, 2.41, 39.76], [0.11, 4.65, 39.82], [0.93, 2.47, 38.35], [0.94, 5.91, 38.35], [2.5, 4.66, 38.35], [0.11, 4.65, 36.88], [-1.48, 2.41, 36.94], [2.51, 4.72, 35.48], [-0.65, 3.66, 35.48], [0.91, 2.41, 35.48], [-1.48, 2.41, 34.01], [0.11, 4.65, 34.07], [0.93, 2.47, 32.6], [0.94, 5.91, 32.61], [2.5, 4.66, 32.6], [0.13, 4.69, 31.18], [-1.46, 2.45, 31.16], [2.5, 4.71, 29.76], [-0.66, 3.53, 29.69], [0.93, 2.45, 29.71], [-1.44, 2.59, 28.26], [0.12, 4.81, 28.4], [1.06, 2.27, 26.51], [0.88, 5.62, 26.94], [2.5, 4.84, 27.09], [0.04, 4.36, 25.84]], "relaxed_positions_A": [[-1.59, 6.96, 6.78], [-3.18, 3.36, 6.55], [-3.18, 4.51, 8.11], [-1.59, 5.61, 8.15], [-1.59, 6.75, 9.76], [-3.18, 7.88, 9.74], [-3.18, 4.5, 11.33], [-1.59, 5.62, 11.33], [-1.59, 6.74, 12.92], [-3.18, 7.87, 12.92], [0.0, 4.5, 14.51], [-1.59, 5.62, 14.51], [-1.59, 6.74, 16.1], [-3.18, 3.37, 16.1], [-3.18, 4.5, 17.69], [-1.59, 5.62, 17.69], [-1.6, 6.74, 19.27], [-3.18, 7.87, 19.27], [-3.18, 4.49, 20.79], [-1.6, 5.61, 20.84], [-1.63, 6.74, 22.46], [-3.2, 7.86, 22.43], [-3.23, 4.68, 23.64], [-1.66, 5.56, 23.97], [1.59, 2.47, 6.78], [-3.18, 7.86, 6.55], [0.0, 0.02, 8.11], [-4.77, 5.61, 8.15], [1.59, 2.26, 9.76], [0.0, 3.38, 9.74], [0.0, 0.0, 11.33], [-4.77, 5.62, 11.33], [1.59, 2.25, 12.92], [0.0, 3.37, 12.92], [-3.18, 4.5, 14.51], [-4.77, 5.62, 14.51], [1.59, 2.25, 16.1], [-3.18, 7.87, 16.1], [0.0, 0.0, 17.69], [-4.77, 5.62, 17.69], [1.59, 2.25, 19.29], [0.0, 3.38, 19.29], [3.17, 4.5, 20.86], [-4.77, 5.62, 20.88], [1.57, 2.26, 22.5], [0.03, 3.41, 22.5], [3.16, 4.52, 24.0], [-4.79, 5.58, 24.08], [-1.59, 2.47, 6.78], [0.0, 3.36, 6.55], [0.0, 4.51, 8.11], [1.59, 5.61, 8.15], [-1.59, 2.26, 9.76], [-3.18, 3.38, 9.74], [0.0, 4.5, 11.33], [-1.59, 1.12, 11.33], [-1.59, 2.25, 12.92], [-3.18, 3.37, 12.92], [3.18, 4.5, 14.51], [1.59, 5.62, 14.51], [-1.59, 2.25, 16.1], [0.0, 3.37, 16.1], [0.0, 4.5, 17.69], [-1.59, 1.12, 17.69], [-1.58, 2.24, 19.29], [-3.18, 3.35, 19.25], [0.01, 4.52, 20.88], [-1.58, 1.15, 20.89], [-1.54, 2.27, 22.53], [-3.2, 3.3, 22.38], [0.03, 4.74, 23.96], [-1.52, 1.21, 24.14], [-3.07, 6.91, 45.26], [-2.28, 4.67, 44.22], [-2.4, 7.89, 43.98], [-0.6, 7.04, 44.1], [-3.05, 6.94, 42.58], [-4.6, 4.74, 42.66], [-0.69, 6.92, 41.17], [-3.9, 5.78, 41.21], [-2.27, 4.66, 41.2], [-4.66, 4.65, 39.73], [-3.07, 6.9, 39.8], [-2.26, 4.72, 38.33], [-2.24, 8.16, 38.33], [-0.68, 6.91, 38.33], [-3.07, 6.9, 36.86], [-4.66, 4.65, 36.92], [-0.67, 6.97, 35.46], [-3.83, 5.91, 35.46], [-2.27, 4.66, 35.45], [-4.66, 4.65, 33.99], [-3.07, 6.9, 34.05], [-2.26, 4.72, 32.58], [-2.24, 8.16, 32.58], [-0.68, 6.91, 32.58], [-3.07, 6.94, 31.11], [-4.66, 4.7, 31.16], [-0.64, 6.94, 29.76], [-3.83, 5.81, 29.76], [-2.28, 4.72, 29.75], [-4.61, 4.72, 28.26], [-3.06, 6.88, 28.23], [-2.25, 4.72, 26.74], [-2.23, 7.97, 27.04], [-0.6, 7.01, 26.8], [-2.93, 7.75, 25.41], [0.1, 4.66, 45.26], [0.9, 2.42, 44.22], [0.78, 5.64, 43.98], [2.58, 4.79, 44.1], [0.13, 4.69, 42.58], [-1.42, 2.5, 42.66], [2.49, 4.67, 41.17], [-0.72, 3.54, 41.21], [0.91, 2.41, 41.2], [-1.48, 2.41, 39.73], [0.11, 4.65, 39.8], [0.92, 2.47, 38.33], [0.94, 5.91, 38.33], [2.5, 4.66, 38.33], [0.11, 4.65, 36.86], [-1.48, 2.41, 36.92], [2.51, 4.72, 35.46], [-0.65, 3.66, 35.46], [0.91, 2.41, 35.45], [-1.48, 2.41, 33.99], [0.11, 4.65, 34.05], [0.92, 2.47, 32.58], [0.94, 5.91, 32.58], [2.5, 4.66, 32.58], [0.13, 4.7, 31.18], [-1.46, 2.45, 31.15], [2.49, 4.71, 29.75], [-0.65, 3.54, 29.66], [0.92, 2.45, 29.71], [-1.43, 2.6, 28.24], [0.12, 4.82, 28.4], [1.06, 2.28, 26.51], [0.88, 5.63, 26.92], [2.5, 4.83, 27.1], [0.04, 4.36, 25.85]], "largest_force_eV_per_A": 0.024}, "notes_on_the_results": {"warnings": ["In the slab of BaTiO₃, the elements' potentials have shifted from the bulk's by amounts that differ by 0.25 eV, and their mean places its edges.", "BaTiO₃'s bare levels, and so the dipole, are those of its partly filled plane, and may be far from a real surface's. So may the line-up, where the crystals hardly bond."]}, "run_times": ["structure search with the learned potential PET-MAD and D3 (142 atoms): 396 s on 16 vCPUs (AMD EPYC).", "r²SCAN+rVV10 potentials and edges of a bulk crystal in our DFT code, 2 runs (2 to 5 atoms): 6 to 17 s each on 16 vCPUs (AMD EPYC, Intel Xeon).", "HSE06 band edges of a bulk crystal in our DFT code, 2 runs (2 to 5 atoms): 4 to 19 s each on 16 vCPUs (AMD EPYC, Intel Xeon).", "r²SCAN+rVV10 relaxation of a slab in our DFT code, 3 runs (70 to 142 atoms): 58 to 418 s each on 16 vCPUs (AMD EPYC).", "r²SCAN+rVV10 single point of a slab in our DFT code, 3 runs (70 to 142 atoms): 38 to 219 s each on 16 vCPUs (AMD EPYC, Intel Xeon)."]}